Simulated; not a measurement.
{"formula": "YMg5Ni", "space_group": "Cmcm", "property": "plasma frequency and Fermi velocity", "method": {"name": "r²SCAN", "program": "The DFT code and BoltzTraP2 26.3.1", "known_error": "In our tests on 28 metals, its plasma frequencies missed the measured ones by 13% in the median and were mostly too high, most of all in the magnets Fe and FeSn, at 1.7 and 2.6 times the measured."}, "notes": ["BoltzTraP2 interpolated the bands from 2320 irreducible k-points. The sums over the Fermi surface are at 300 K, without spin–orbit coupling. The plasma frequency is Drude's, unscreened. All electrons are taken to have one mean free path λ, which isn't calculated. Correlations that make electrons heavier are left out."], "structure": {"cell": {"a": 4.277, "b": 9.955, "c": 14.022}, "sites": [["Y", "4c", 0, 0.1073, 0.25], ["Mg", "4a", 0, 0, 0], ["Mg", "8f", 0, 0.2971, 0.5769], ["Mg", "8f", 0, 0.3981, 0.1431], ["Ni", "4c", 0, 0.8144, 0.25]], "relaxed_in": "r²SCAN", "starting_structure": "a guess, made by putting other elements into another crystal's structure, and relaxing or resizing it with learned potentials"}, "values": {"plasma_frequency_eV": 4.11, "rms_fermi_velocity_1e5_m_per_s": 5.42, "resistivity_times_mean_free_path_1e-16_ohm_m2": 16.9, "lowest_plasma_frequency_eV": 3.22, "highest_plasma_frequency_eV": 4.84, "resistivity_times_mean_free_path_along_best_axis_1e-16_ohm_m2": 12.6, "resistivity_times_mean_free_path_along_worst_axis_1e-16_ohm_m2": 26.9}, "ground_state": {"method": "r²SCAN", "program": "dft", "energy_above_hull_meV_per_atom": 0, "magnetic_order": "none"}, "notes_on_the_results": {"notes": ["The plasma frequency is 4.84 eV along a, 4.12 along c and 3.22 along b, with a root mean square of 4.11. On their own k-mesh, these sums have 0.47 states per eV and atom at the Fermi level.", "The resistivity times λ is 12.6 × 10⁻¹⁶ Ω m² along a, 16.3 along c and 26.9 along b, with a harmonic mean of 16.9."]}, "run_times": {"this_property": ["r²SCAN single point with band energies, 10 runs (14 atoms, 160 k-points): from 12 s (bands at 147 k-points) to 58 s (bands at 1,160 k-points) on 16 vCPUs (AMD EPYC), summing to 5.1 min.", "BoltzTraP2, band interpolation and Boltzmann transport, 5 runs (14 atoms): from 4 s (10 bands, 60 irreducible k-points) to 40 s (11 bands, 2,320 irreducible k-points) on 4 vCPUs (AMD EPYC), summing to 63 s.", "Together these used 86 vCPU-minutes."]}}